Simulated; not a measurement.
{"series": "Reactions of Rh(acac)(cod) in the gas: exchange at Rh–acac", "what_changes": "the other molecule", "about": "These values are gathered from the members' own records, and the series may have further members that aren't given here. A pair of members is compared in the methods that have both. The methods disagree on it if two put it in opposite orders, each by more than any stated margin, and it's otherwise too close to tell if one is within that margin. Signs are counted likewise. A percentage is null where the mean size is within the margin. Agreement between methods doesn't show that they're right.", "quantities": [{"quantity": "the reaction's enthalpy at 298 K, in kJ/mol", "methods_and_checks": ["Single points in def2-TZVPD in PySCF, on ωB97X-D3(BJ) structures (or in a few cases ωB97X-V's) that the learned potential OrbMol-v2 proposed, with harmonic thermal terms. Each is one reaction of free molecules in the gas, which was listed by rule, and the pair may react faster in another way. Against measurements on small molecules, ωB97M-V missed three of our five marks. Its reaction enthalpies are off by 7 kJ/mol on average (8%) in 27 cases with no transition metal, which passed, and by 20 (24%) in 14 with one, which missed. Its 16 rates of abstraction are off threefold on average, which passed. Its 12 other rates are off twentyfold, and their changes between like cases by 106%, which missed. The worst are its only two of transition metals: Ti(NMe2)4 with NH3 is ten million times too slow, for no known reason, and Fe(CO)4 with H2, which changes spin, 20,000 times too fast. Its 20 activation energies are off by 7 kJ/mol (42%), which missed. In that order CCSD(T), which lacks that Ti case, is off by 6%, 16%, elevenfold, eightfold and 21%. Four more cases have no calculated rate. Nearly all the rates are of silanes and germanes, and none is of Mo, W, Ru, Rh or Ir, nor of an exchange between centres, a silylation, an addition to an oxo or a transfer of O."], "members": [{"member": "Rh(acac)(cod) + (CH3)2NNH2 → Rh(CH3N(CH3)NH)(cod) + Hacac (acac is acetylacetonate, C5H7O2) (cod is 1,5-cyclooctadiene, C8H12)", "ωB97M-V": 98.1, "PW6B95-D3(BJ)": 93.7, "PBE0-D3(BJ)": 87.0, "r²SCAN-D4": 88.1}, {"member": "Rh(acac)(cod) + (CH3)3CNH2 → Rh((CH3)3CNH)(cod) + Hacac (acac is acetylacetonate, C5H7O2) (cod is 1,5-cyclooctadiene, C8H12)", "ωB97M-V": 156.1, "PW6B95-D3(BJ)": 150.4, "PBE0-D3(BJ)": 143.2, "r²SCAN-D4": 146.7}, {"member": "Rh(acac)(cod) + Al(C2H5)3 → Rh(C2H5)(cod) + Al(C2H5)2(acac) (acac is acetylacetonate, C5H7O2) (cod is 1,5-cyclooctadiene, C8H12)", "ωB97M-V": -93.7, "PW6B95-D3(BJ)": -99.9, "PBE0-D3(BJ)": -95.9, "r²SCAN-D4": -96.8}, {"member": "Rh(acac)(cod) + Al(CH3)2Cl → Rh(cod)Cl + Al(acac)(CH3)2 (acac is acetylacetonate, C5H7O2) (cod is 1,5-cyclooctadiene, C8H12)", "note": "Its own record has doubts.", "ωB97M-V": -40.9, "PW6B95-D3(BJ)": -49.8, "PBE0-D3(BJ)": -46.9, "r²SCAN-D4": -41.2}, {"member": "Rh(acac)(cod) + Al(CH3)3 → Rh(CH3)(cod) + Al(acac)(CH3)2 (acac is acetylacetonate, C5H7O2) (cod is 1,5-cyclooctadiene, C8H12)", "note": "Its own record has doubts.", "ωB97M-V": -52.1, "PW6B95-D3(BJ)": -59.4, "PBE0-D3(BJ)": -56.6, "r²SCAN-D4": -54.2}, {"member": "Rh(acac)(cod) + AlCl3 → Rh(cod)Cl + Al(acac)Cl2 (acac is acetylacetonate, C5H7O2) (cod is 1,5-cyclooctadiene, C8H12)", "note": "Its own record has doubts.", "ωB97M-V": -84.2, "PW6B95-D3(BJ)": -93.0, "PBE0-D3(BJ)": -91.2, "r²SCAN-D4": -84.2}, {"member": "Rh(acac)(cod) + AlH(CH3)2 → RhH(cod) + Al(acac)(CH3)2 (acac is acetylacetonate, C5H7O2) (cod is 1,5-cyclooctadiene, C8H12)", "note": "Its own record has doubts.", "ωB97M-V": -78.7, "PW6B95-D3(BJ)": -82.7, "PBE0-D3(BJ)": -80.7, "r²SCAN-D4": -76.0}, {"member": "Rh(acac)(cod) + AlH3 → RhH(cod) + AlH2(acac) (acac is acetylacetonate, C5H7O2) (cod is 1,5-cyclooctadiene, C8H12)", "note": "Its own record has doubts.", "ωB97M-V": -77.7, "PW6B95-D3(BJ)": -83.6, "PBE0-D3(BJ)": -81.3, "r²SCAN-D4": -76.7}, {"member": "Rh(acac)(cod) + AlI3 → Rh(cod)I + Al(acac)I2 (acac is acetylacetonate, C5H7O2) (cod is 1,5-cyclooctadiene, C8H12)", "note": "Its own record has doubts.", "ωB97M-V": -111.6, "PW6B95-D3(BJ)": -116.5, "PBE0-D3(BJ)": -114.5, "r²SCAN-D4": -108.2}, {"member": "Rh(acac)(cod) + BCl3 → Rh(cod)Cl + BCl2OC(CH3)(CHC(CH3)(O)) (acac is acetylacetonate, C5H7O2) (cod is 1,5-cyclooctadiene, C8H12)", "note": "Its own record has doubts.", "ωB97M-V": -45.0, "PW6B95-D3(BJ)": -48.7, "PBE0-D3(BJ)": -50.4, "r²SCAN-D4": -37.6}, {"member": "Rh(acac)(cod) + BH3 → RhH(cod) + BH2OC(CH3)(CHC(CH3)(O)) (acac is acetylacetonate, C5H7O2) (cod is 1,5-cyclooctadiene, C8H12)", "note": "Its own record has doubts.", "ωB97M-V": 3.8, "PW6B95-D3(BJ)": -5.3, "PBE0-D3(BJ)": -6.7, "r²SCAN-D4": 8.0}, {"member": "Rh(acac)(cod) + CH3CH(CH3)OH → Rh(CH3CH(CH3)O)(cod) + Hacac (acac is acetylacetonate, C5H7O2) (cod is 1,5-cyclooctadiene, C8H12)", "ωB97M-V": 128.7, "PW6B95-D3(BJ)": 123.2, "PBE0-D3(BJ)": 117.6, "r²SCAN-D4": 117.9}, {"member": "Rh(acac)(cod) + CH3OH → Rh(CH3O)(cod) + Hacac (acac is acetylacetonate, C5H7O2) (cod is 1,5-cyclooctadiene, C8H12)", "ωB97M-V": 134.0, "PW6B95-D3(BJ)": 127.9, "PBE0-D3(BJ)": 123.0, "r²SCAN-D4": 123.4}, {"member": "Rh(acac)(cod) + H2O2 → Rh(OOH)(cod) + Hacac (acac is acetylacetonate, C5H7O2) (cod is 1,5-cyclooctadiene, C8H12)", "note": "Its own record has doubts.", "ωB97M-V": 99.1, "PW6B95-D3(BJ)": 93.4, "PBE0-D3(BJ)": 91.3, "r²SCAN-D4": 85.0}, {"member": "Rh(acac)(cod) + HCOOH → Rh(HCOO)(cod) + Hacac (acac is acetylacetonate, C5H7O2) (cod is 1,5-cyclooctadiene, C8H12)", "note": "Its own record has doubts.", "ωB97M-V": 39.6, "PW6B95-D3(BJ)": 37.9, "PBE0-D3(BJ)": 38.0, "r²SCAN-D4": 39.2}, {"member": "Rh(acac)(cod) + HCl → Rh(cod)Cl + Hacac (acac is acetylacetonate, C5H7O2) (cod is 1,5-cyclooctadiene, C8H12)", "ωB97M-V": 51.9, "PW6B95-D3(BJ)": 43.3, "PBE0-D3(BJ)": 38.5, "r²SCAN-D4": 51.3}, {"member": "Rh(acac)(cod) + HI → Rh(cod)I + Hacac (acac is acetylacetonate, C5H7O2) (cod is 1,5-cyclooctadiene, C8H12)", "ωB97M-V": 28.2, "PW6B95-D3(BJ)": 16.4, "PBE0-D3(BJ)": 10.2, "r²SCAN-D4": 28.3}, {"member": "Rh(acac)(cod) + HN(CH3)2 → Rh(N(CH3)2)(cod) + Hacac (acac is acetylacetonate, C5H7O2) (cod is 1,5-cyclooctadiene, C8H12)", "ωB97M-V": 161.0, "PW6B95-D3(BJ)": 153.2, "PBE0-D3(BJ)": 145.9, "r²SCAN-D4": 149.4}, {"member": "Rh(acac)(cod) + N2H4 → Rh(NH2NH)(cod) + Hacac (acac is acetylacetonate, C5H7O2) (cod is 1,5-cyclooctadiene, C8H12)", "ωB97M-V": 103.7, "PW6B95-D3(BJ)": 98.0, "PBE0-D3(BJ)": 92.0, "r²SCAN-D4": 93.5}, {"member": "Rh(acac)(cod) + Si2H6 → Rh(SiH3)(cod) + SiH3OC(CH3)(CHC(CH3)(O)) (acac is acetylacetonate, C5H7O2) (cod is 1,5-cyclooctadiene, C8H12)", "note": "Its own record has doubts.", "ωB97M-V": 97.7, "PW6B95-D3(BJ)": 95.8, "PBE0-D3(BJ)": 105.7, "r²SCAN-D4": 116.2}, {"member": "Rh(acac)(cod) + Si2H6 → RhH(cod) + CH3C(O)CHC(CH3)OSiH2SiH3 (acac is acetylacetonate, C5H7O2) (cod is 1,5-cyclooctadiene, C8H12)", "ωB97M-V": 143.4, "PW6B95-D3(BJ)": 141.9, "PBE0-D3(BJ)": 146.8, "r²SCAN-D4": 160.3}, {"member": "Rh(acac)(cod) + SiCl4 → Rh(cod)Cl + SiCl3OC(CH3)(CHC(CH3)(O)) (acac is acetylacetonate, C5H7O2) (cod is 1,5-cyclooctadiene, C8H12)", "ωB97M-V": 70.6, "PW6B95-D3(BJ)": 62.2, "PBE0-D3(BJ)": 66.4, "r²SCAN-D4": 75.6}, {"member": "Rh(acac)(cod) + SiH(CH3)3 → RhH(cod) + Si(CH3)3(OC(CH3)(CHC(CH3)(O))) (acac is acetylacetonate, C5H7O2) (cod is 1,5-cyclooctadiene, C8H12)", "ωB97M-V": 125.3, "PW6B95-D3(BJ)": 125.5, "PBE0-D3(BJ)": 127.2, "r²SCAN-D4": 140.3}, {"member": "Rh(acac)(cod) + SiH2Cl2 → Rh(SiHCl2)(cod) + Hacac (acac is acetylacetonate, C5H7O2) (cod is 1,5-cyclooctadiene, C8H12)", "note": "Its own record has doubts.", "ωB97M-V": 91.3, "PW6B95-D3(BJ)": 81.6, "PBE0-D3(BJ)": 77.1, "r²SCAN-D4": 93.9}, {"member": "Rh(acac)(cod) + SiH2Cl2 → Rh(cod)Cl + SiH2ClOC(CH3)(CHC(CH3)(O)) (acac is acetylacetonate, C5H7O2) (cod is 1,5-cyclooctadiene, C8H12)", "ωB97M-V": 65.5, "PW6B95-D3(BJ)": 56.8, "PBE0-D3(BJ)": 60.8, "r²SCAN-D4": 70.6}, {"member": "Rh(acac)(cod) + SiH2Cl2 → RhH(cod) + SiHCl2OC(CH3)(CHC(CH3)(O)) (acac is acetylacetonate, C5H7O2) (cod is 1,5-cyclooctadiene, C8H12)", "note": "Its own record has doubts.", "ωB97M-V": 102.8, "PW6B95-D3(BJ)": 101.2, "PBE0-D3(BJ)": 104.0, "r²SCAN-D4": 114.1}, {"member": "Rh(acac)(cod) + SiH2I2 → Rh(cod)I + SiH2IOC(CH3)(CHC(CH3)(O)) (acac is acetylacetonate, C5H7O2) (cod is 1,5-cyclooctadiene, C8H12)", "ωB97M-V": 25.3, "PW6B95-D3(BJ)": 17.6, "PBE0-D3(BJ)": 22.0, "r²SCAN-D4": 31.3}, {"member": "Rh(acac)(cod) + SiH3N(CH3)2 → Rh(N(CH3)2)(cod) + SiH3OC(CH3)(CHC(CH3)(O)) (acac is acetylacetonate, C5H7O2) (cod is 1,5-cyclooctadiene, C8H12)", "ωB97M-V": 165.5, "PW6B95-D3(BJ)": 156.4, "PBE0-D3(BJ)": 158.8, "r²SCAN-D4": 160.8}, {"member": "Rh(acac)(cod) + SiH4 → Rh(SiH3)(cod) + Hacac (acac is acetylacetonate, C5H7O2) (cod is 1,5-cyclooctadiene, C8H12)", "ωB97M-V": 146.5, "PW6B95-D3(BJ)": 137.4, "PBE0-D3(BJ)": 128.6, "r²SCAN-D4": 148.0}, {"member": "Rh(acac)(cod) + SiHCl3 → Rh(SiCl3)(cod) + Hacac (acac is acetylacetonate, C5H7O2) (cod is 1,5-cyclooctadiene, C8H12)", "note": "Its own record has doubts.", "ωB97M-V": 82.6, "PW6B95-D3(BJ)": 72.1, "PBE0-D3(BJ)": 68.2, "r²SCAN-D4": 85.9}, {"member": "Rh(acac)(cod) + TiCl4 → Rh(cod)Cl + Ti(acac)Cl3 (acac is acetylacetonate, C5H7O2) (cod is 1,5-cyclooctadiene, C8H12)", "ωB97M-V": 23.4, "PW6B95-D3(BJ)": 15.6, "PBE0-D3(BJ)": 17.3, "r²SCAN-D4": 25.9}, {"member": "Rh(acac)(cod) + Zn(C2H5)2 → Rh(C2H5)(cod) + Zn(C2H5)(acac) (acac is acetylacetonate, C5H7O2) (cod is 1,5-cyclooctadiene, C8H12)", "note": "Its own record has doubts.", "ωB97M-V": 27.3, "PW6B95-D3(BJ)": 22.0, "PBE0-D3(BJ)": 22.9, "r²SCAN-D4": 25.6}], "agreement": {"margin": 4.0, "all methods": {"on_each_member's_sign": {"agree": 31, "disagree": 1}, "on_each_pair's_order": {"agree": 460, "disagree": 8, "too_close_to_tell": 28}}, "PW6B95-D3(BJ) against ωB97M-V": {"on_each_member's_sign": {"agree": 31, "disagree": 0, "too_close_to_tell": 1}, "on_each_pair's_order": {"agree": 477, "disagree": 0, "too_close_to_tell": 19}, "mean_difference": -6.34, "mean_absolute_difference_as_percent_of_the_mean_size": 7.4, "mean_absolute_difference_in_changes_between_members_as_percent_of_their_mean_size": 3.5}, "PBE0-D3(BJ) against ωB97M-V": {"on_each_member's_sign": {"agree": 31, "disagree": 0, "too_close_to_tell": 1}, "on_each_pair's_order": {"agree": 471, "disagree": 3, "too_close_to_tell": 22}, "mean_difference": -6.85, "mean_absolute_difference_as_percent_of_the_mean_size": 9.0, "mean_absolute_difference_in_changes_between_members_as_percent_of_their_mean_size": 7.4}, "r²SCAN-D4 against ωB97M-V": {"on_each_member's_sign": {"agree": 31, "disagree": 0, "too_close_to_tell": 1}, "on_each_pair's_order": {"agree": 465, "disagree": 6, "too_close_to_tell": 25}, "mean_difference": 0.528, "mean_absolute_difference_as_percent_of_the_mean_size": 7.1, "mean_absolute_difference_in_changes_between_members_as_percent_of_their_mean_size": 9.5}}}, {"quantity": "the enthalpy of the fastest path's highest saddle over the free reactants at 298 K, in kJ/mol", "methods_and_checks": ["Single points in def2-TZVPD in PySCF, on ωB97X-D3(BJ) structures (or in a few cases ωB97X-V's) that the learned potential OrbMol-v2 proposed, with harmonic thermal terms. Each is one reaction of free molecules in the gas, which was listed by rule, and the pair may react faster in another way. Against measurements on small molecules, ωB97M-V missed three of our five marks. Its reaction enthalpies are off by 7 kJ/mol on average (8%) in 27 cases with no transition metal, which passed, and by 20 (24%) in 14 with one, which missed. Its 16 rates of abstraction are off threefold on average, which passed. Its 12 other rates are off twentyfold, and their changes between like cases by 106%, which missed. The worst are its only two of transition metals: Ti(NMe2)4 with NH3 is ten million times too slow, for no known reason, and Fe(CO)4 with H2, which changes spin, 20,000 times too fast. Its 20 activation energies are off by 7 kJ/mol (42%), which missed. In that order CCSD(T), which lacks that Ti case, is off by 6%, 16%, elevenfold, eightfold and 21%. Four more cases have no calculated rate. Nearly all the rates are of silanes and germanes, and none is of Mo, W, Ru, Rh or Ir, nor of an exchange between centres, a silylation, an addition to an oxo or a transfer of O."], "members": [{"member": "Rh(acac)(cod) + (CH3)2NNH2 → Rh(CH3N(CH3)NH)(cod) + Hacac (acac is acetylacetonate, C5H7O2) (cod is 1,5-cyclooctadiene, C8H12)", "ωB97M-V": 74.0, "PW6B95-D3(BJ)": 79.0, "PBE0-D3(BJ)": 75.4, "r²SCAN-D4": 68.2}, {"member": "Rh(acac)(cod) + Al(CH3)2Cl → Rh(cod)Cl + Al(acac)(CH3)2 (acac is acetylacetonate, C5H7O2) (cod is 1,5-cyclooctadiene, C8H12)", "note": "Its own record has doubts.", "ωB97M-V": -42.6, "PW6B95-D3(BJ)": -47.7, "PBE0-D3(BJ)": -39.2, "r²SCAN-D4": -39.3}, {"member": "Rh(acac)(cod) + Al(CH3)3 → Rh(CH3)(cod) + Al(acac)(CH3)2 (acac is acetylacetonate, C5H7O2) (cod is 1,5-cyclooctadiene, C8H12)", "note": "Its own record has doubts.", "ωB97M-V": -83.3, "PW6B95-D3(BJ)": -91.2, "PBE0-D3(BJ)": -79.6, "r²SCAN-D4": -81.1}, {"member": "Rh(acac)(cod) + AlCl3 → Rh(cod)Cl + Al(acac)Cl2 (acac is acetylacetonate, C5H7O2) (cod is 1,5-cyclooctadiene, C8H12)", "note": "Its own record has doubts.", "ωB97M-V": -45.0, "PW6B95-D3(BJ)": -44.7, "PBE0-D3(BJ)": -38.6, "r²SCAN-D4": -34.1}, {"member": "Rh(acac)(cod) + AlH3 → RhH(cod) + AlH2(acac) (acac is acetylacetonate, C5H7O2) (cod is 1,5-cyclooctadiene, C8H12)", "note": "Its own record has doubts.", "ωB97M-V": -125.4, "PW6B95-D3(BJ)": -132.7, "PBE0-D3(BJ)": -129.7, "r²SCAN-D4": -127.1}, {"member": "Rh(acac)(cod) + BCl3 → Rh(cod)Cl + BCl2OC(CH3)(CHC(CH3)(O)) (acac is acetylacetonate, C5H7O2) (cod is 1,5-cyclooctadiene, C8H12)", "note": "Its own record has doubts.", "ωB97M-V": -15.5, "PW6B95-D3(BJ)": -7.9, "PBE0-D3(BJ)": -7.8, "r²SCAN-D4": -6.2}, {"member": "Rh(acac)(cod) + BH3 → RhH(cod) + BH2OC(CH3)(CHC(CH3)(O)) (acac is acetylacetonate, C5H7O2) (cod is 1,5-cyclooctadiene, C8H12)", "note": "Its own record has doubts.", "ωB97M-V": -3.0, "PW6B95-D3(BJ)": -12.5, "PBE0-D3(BJ)": -16.1, "r²SCAN-D4": -3.6}, {"member": "Rh(acac)(cod) + HCOOH → Rh(HCOO)(cod) + Hacac (acac is acetylacetonate, C5H7O2) (cod is 1,5-cyclooctadiene, C8H12)", "note": "Its own record has doubts.", "ωB97M-V": -14.6, "PW6B95-D3(BJ)": -10.1, "PBE0-D3(BJ)": -16.4, "r²SCAN-D4": -23.1}, {"member": "Rh(acac)(cod) + HCl → Rh(cod)Cl + Hacac (acac is acetylacetonate, C5H7O2) (cod is 1,5-cyclooctadiene, C8H12)", "ωB97M-V": 18.5, "PW6B95-D3(BJ)": 21.6, "PBE0-D3(BJ)": 13.6, "r²SCAN-D4": 11.2}, {"member": "Rh(acac)(cod) + HI → Rh(cod)I + Hacac (acac is acetylacetonate, C5H7O2) (cod is 1,5-cyclooctadiene, C8H12)", "ωB97M-V": 3.5, "PW6B95-D3(BJ)": 7.0, "PBE0-D3(BJ)": -2.4, "r²SCAN-D4": 3.0}, {"member": "Rh(acac)(cod) + N2H4 → Rh(NH2NH)(cod) + Hacac (acac is acetylacetonate, C5H7O2) (cod is 1,5-cyclooctadiene, C8H12)", "ωB97M-V": 66.6, "PW6B95-D3(BJ)": 66.0, "PBE0-D3(BJ)": 55.4, "r²SCAN-D4": 52.5}, {"member": "Rh(acac)(cod) + Si2H6 → Rh(SiH3)(cod) + SiH3OC(CH3)(CHC(CH3)(O)) (acac is acetylacetonate, C5H7O2) (cod is 1,5-cyclooctadiene, C8H12)", "note": "Its own record has doubts.", "ωB97M-V": 42.3, "PW6B95-D3(BJ)": 35.9, "PBE0-D3(BJ)": 42.7, "r²SCAN-D4": 42.2}, {"member": "Rh(acac)(cod) + Si2H6 → RhH(cod) + CH3C(O)CHC(CH3)OSiH2SiH3 (acac is acetylacetonate, C5H7O2) (cod is 1,5-cyclooctadiene, C8H12)", "ωB97M-V": 77.3, "PW6B95-D3(BJ)": 71.6, "PBE0-D3(BJ)": 72.4, "r²SCAN-D4": 74.8}, {"member": "Rh(acac)(cod) + SiCl4 → Rh(cod)Cl + SiCl3OC(CH3)(CHC(CH3)(O)) (acac is acetylacetonate, C5H7O2) (cod is 1,5-cyclooctadiene, C8H12)", "ωB97M-V": 35.7, "PW6B95-D3(BJ)": 40.2, "PBE0-D3(BJ)": 45.4, "r²SCAN-D4": 51.6}, {"member": "Rh(acac)(cod) + SiH(CH3)3 → RhH(cod) + Si(CH3)3(OC(CH3)(CHC(CH3)(O))) (acac is acetylacetonate, C5H7O2) (cod is 1,5-cyclooctadiene, C8H12)", "ωB97M-V": 89.5, "PW6B95-D3(BJ)": 87.1, "PBE0-D3(BJ)": 90.0, "r²SCAN-D4": 89.7}, {"member": "Rh(acac)(cod) + SiH2Cl2 → Rh(SiHCl2)(cod) + Hacac (acac is acetylacetonate, C5H7O2) (cod is 1,5-cyclooctadiene, C8H12)", "note": "Its own record has doubts.", "ωB97M-V": 69.4, "PW6B95-D3(BJ)": 69.5, "PBE0-D3(BJ)": 58.0, "r²SCAN-D4": 54.6}, {"member": "Rh(acac)(cod) + SiH2Cl2 → Rh(cod)Cl + SiH2ClOC(CH3)(CHC(CH3)(O)) (acac is acetylacetonate, C5H7O2) (cod is 1,5-cyclooctadiene, C8H12)", "ωB97M-V": 47.4, "PW6B95-D3(BJ)": 48.4, "PBE0-D3(BJ)": 50.5, "r²SCAN-D4": 53.3}, {"member": "Rh(acac)(cod) + SiH2I2 → Rh(cod)I + SiH2IOC(CH3)(CHC(CH3)(O)) (acac is acetylacetonate, C5H7O2) (cod is 1,5-cyclooctadiene, C8H12)", "ωB97M-V": 35.0, "PW6B95-D3(BJ)": 33.6, "PBE0-D3(BJ)": 38.9, "r²SCAN-D4": 50.9}, {"member": "Rh(acac)(cod) + SiH4 → Rh(SiH3)(cod) + Hacac (acac is acetylacetonate, C5H7O2) (cod is 1,5-cyclooctadiene, C8H12)", "ωB97M-V": 104.8, "PW6B95-D3(BJ)": 104.6, "PBE0-D3(BJ)": 91.2, "r²SCAN-D4": 87.3}, {"member": "Rh(acac)(cod) + SiHCl3 → Rh(SiCl3)(cod) + Hacac (acac is acetylacetonate, C5H7O2) (cod is 1,5-cyclooctadiene, C8H12)", "note": "Its own record has doubts.", "ωB97M-V": 64.8, "PW6B95-D3(BJ)": 66.2, "PBE0-D3(BJ)": 56.7, "r²SCAN-D4": 53.6}, {"member": "Rh(acac)(cod) + Zn(C2H5)2 → Rh(C2H5)(cod) + Zn(C2H5)(acac) (acac is acetylacetonate, C5H7O2) (cod is 1,5-cyclooctadiene, C8H12)", "note": "Its own record has doubts.", "ωB97M-V": 11.7, "PW6B95-D3(BJ)": 12.6, "PBE0-D3(BJ)": 14.6, "r²SCAN-D4": 6.2}], "agreement": {"margin": 4.0, "all methods": {"on_each_member's_sign": {"agree": 19, "disagree": 0, "too_close_to_tell": 2}, "on_each_pair's_order": {"agree": 184, "disagree": 4, "too_close_to_tell": 22}}, "PW6B95-D3(BJ) against ωB97M-V": {"on_each_member's_sign": {"agree": 19, "disagree": 0, "too_close_to_tell": 2}, "on_each_pair's_order": {"agree": 198, "disagree": 2, "too_close_to_tell": 10}, "mean_difference": -0.695, "mean_absolute_difference_as_percent_of_the_mean_size": 7.3, "mean_absolute_difference_in_changes_between_members_as_percent_of_their_mean_size": 8.2}, "PBE0-D3(BJ) against ωB97M-V": {"on_each_member's_sign": {"agree": 19, "disagree": 0, "too_close_to_tell": 2}, "on_each_pair's_order": {"agree": 197, "disagree": 1, "too_close_to_tell": 12}, "mean_difference": -1.72, "mean_absolute_difference_as_percent_of_the_mean_size": 11.4, "mean_absolute_difference_in_changes_between_members_as_percent_of_their_mean_size": 12.1}, "r²SCAN-D4 against ωB97M-V": {"on_each_member's_sign": {"agree": 19, "disagree": 0, "too_close_to_tell": 2}, "on_each_pair's_order": {"agree": 187, "disagree": 2, "too_close_to_tell": 21}, "mean_difference": -1.26, "mean_absolute_difference_as_percent_of_the_mean_size": 14.4, "mean_absolute_difference_in_changes_between_members_as_percent_of_their_mean_size": 16.3}}}]}